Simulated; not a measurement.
{"formula": "Sc4MnGe8", "space_group": "Pmm2", "property": "orbital make-up of the electronic states", "method": {"name": "r²SCAN, with Löwdin's projections of the states", "program": "our DFT code", "known_error": "In our tests on 61 crystals, our DFT code and VASP agreed within 0.05 eV on a centre and 1 point on a share nine times in ten, but another choice of orbitals often changes a share by 10 to 60% of itself, and typically moves a centre by 0.1 eV, or by 0.3 for an early metal's d and 0.7 for a metal's p."}, "notes": ["Our DFT code projects the states on free atoms' orbitals, made orthogonal by Löwdin's method, and our own script averages over energy, so counts and shares are approximate.", "A shell's centre is the mean energy of the middle 80% of its filled states, over all its element's atoms, and its marks are the means around their 10% and 90% points. Its count includes its share of the bonds, so a formally empty shell has one too.", "Energies are from the Fermi level, and states are counted down to −12 eV, or −17 for Sc 3d, Ge 4s and Ge 4p. A shell may have gaps between its marks, so its centre is a mean and needn't be a level. Weight in a distant band can pull a mark far out, and the centre too.", "Densities of states are of both spins, and are converged to about 5%, except beside narrow peaks and in dips. Those at the Fermi level are averaged over about 0.1 eV, so beside a steep edge they take in its tail.", "The rest of the states lies in shells that aren't named, such as most elements' outer s, or in no orbital, as between the atoms. Most metals' empty p shells aren't projected on, so their neighbours' counts and shares take in part of that weight.", "The d shell of Sc is wide enough to take in part of the neighbours' states, so its weight in the filled states and at the Fermi level can be too high.", "The remaining notes are on the crystal's structure and ground state.", "r²SCAN can give a metal moments that are too large, or that the real one lacks, and can choose the wrong order."], "caution": "The crystal's structure or ground state is in some doubt; see the notes after the results.", "values": {"filled_shells": {"Sc 3d": {"electrons_per_atom": 1.9, "centre_eV": -2.06, "lower_mark_eV": -6.9, "upper_mark_eV": -0.4}, "Mn 3d": {"electrons_per_atom": 5.8, "centre_eV": -2.77, "lower_mark_eV": -4.5, "upper_mark_eV": -0.8}, "Ge 4s": {"electrons_per_atom": 1.4, "centre_eV": -8.61, "lower_mark_eV": -11.5, "upper_mark_eV": -3.6}, "Ge 4p": {"electrons_per_atom": 2.9, "centre_eV": -3.3, "lower_mark_eV": -8.2, "upper_mark_eV": -0.9}}, "states_at_the_fermi_level_per_eV_per_atom": 0.41, "mean_states_per_eV_per_atom_in_ranges_from_the_fermi_level": {"−1.5 to 0 eV": 0.5, "−0.3 to 0 eV": 0.42, "0 to 0.3 eV": 0.38, "0 to 1.5 eV": 0.41}, "shares_at_the_fermi_level_percent": {"Sc 3d": 41, "Ge 4p": 35, "Mn 3d": 15, "Ge 4s": 4, "the rest": 5}, "states_at_the_fermi_level_per_eV_per_atom_of_its_element": {"Sc 3d": 0.56, "Mn 3d": 0.81, "Ge 4s": 0.028, "Ge 4p": 0.23}}, "structure": {"cell": {"a": 7.799, "b": 3.813, "c": 15.899}, "sites": [["Sc", "1a", 0, 0, 0.9741], ["Sc", "1b", 0, 0.5, 0.7823], ["Sc", "1c", 0.5, 0, 0], ["Sc", "1d", 0.5, 0.5, 0.7814], ["Sc", "2e", 0.249, 0, 0.5043], ["Sc", "2f", 0.254, 0.5, 0.3057], ["Mn", "2f", 0.218, 0.5, 0.0761], ["Ge", "1a", 0, 0, 0.3566], ["Ge", "1a", 0, 0, 0.641], ["Ge", "1b", 0, 0.5, 0.1842], ["Ge", "1b", 0, 0.5, 0.4614], ["Ge", "1c", 0.5, 0, 0.3571], ["Ge", "1c", 0.5, 0, 0.639], ["Ge", "1d", 0.5, 0.5, 0.1569], ["Ge", "1d", 0.5, 0.5, 0.4622], ["Ge", "2e", 0.252, 0, 0.8224], ["Ge", "2e", 0.2565, 0, 0.1728], ["Ge", "2f", 0.2502, 0.5, 0.646], ["Ge", "2f", 0.2586, 0.5, 0.9267]], "relaxed_in": "r²SCAN", "starting_structure": "a guess, made by putting other elements into a known structure and scaling its cell"}, "ground_state": {"method": "r²SCAN", "program": "our DFT code", "energy_above_hull_meV_per_atom": 88, "magnetic_order": "antiferromagnetic"}, "notes_on_the_results": {"notes": ["Within 1.5 eV of the Fermi level the density of states, per eV and atom and averaged over about 0.1 eV, is highest (0.71) at the upper end of that range. Within 1.5 eV of the Fermi level it is lowest (0.32) at +0.90 eV.", "The remaining notes are on the crystal's structure and ground state.", "The crystal's relaxation began in space group Pmm2 with 13 atoms in the primitive cell, and didn't keep that symmetry.", "Against the structure on which the magnetic orders were first compared, the lowest one's relaxation shifts atoms by up to 0.25 Å."]}, "run_times": {"this_property": ["Our DFT code, r²SCAN single point with density of states (52 atoms, 81 k-points, 425-point k-mesh for the density of states, spin-polarised): 23 min on 16 vCPUs (Intel Xeon)."]}}